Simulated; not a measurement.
{"series": "Adsorption of H2S on H-ended (100) faces, beyond DFT", "what_changes": "the semiconductor", "about": "These values are gathered from the members' own records, and the series may have further members that aren't given here. A pair of members is compared in the methods that have both. The methods disagree on it if two put it in opposite orders, each by more than any stated margin, and it's otherwise too close to tell if one is within that margin. Signs are counted likewise. A percentage is null where the mean size is within the margin. Agreement between methods doesn't show that they're right.", "quantities": [{"quantity": "adsorption energy, in eV", "methods_and_checks": ["Plane-wave PAW DFT, with one adsorbate in a periodic slab's cell. A learned potential proposed the poses, r²SCAN+rVV10 relaxed the best, and the other functionals took its lowest structure, which they relaxed again on metals and left as it was elsewhere, so another form may be lower in them. Each value is for the lowest structure found in which the adsorbate stays whole, counted from the clean slab and the free adsorbate, and is negative for binding. A member that reacted in every start, or in effect in its lowest structure, is missing. Reactions weren't searched for and no barrier was calculated, so a member with no remark on a lower product may be only metastable too. Members can also differ in their cell, as each one's coverage shows, and unlike surfaces in their slab's thickness and in how fully they're ended. The methods beyond DFT are single points on r²SCAN+rVV10's structures. The RPA takes the whole slab and PBEsol's orbitals, and rSE adds renormalised single excitations. A CCSD(T)-corrected value is RPA+rSE's on the slab, or failing that r²SCAN+rVV10's, plus CCSD(T)'s difference from it on a capped cluster."], "members": [{"member": "diamond(100)-(2×1), with one H on each dimer atom", "note": "1.0 per nm²; no bond to the surface; in r²SCAN+rVV10 its class is unchecked against measurements; in CCSD(T) its class is unchecked against measurements", "CCSD(T)-corrected": -0.15, "RPA+rSE": -0.15, "RPA": -0.11, "r²SCAN+rVV10": -0.16, "rev-vdW-DF2": -0.14, "RPBE-D3": -0.17, "HSE06-D3": -0.18, "ωB97M-V": -0.18}, {"member": "Si(100)-(2×1), with one H on each dimer atom", "note": "0.8 per nm²; no bond to the surface; in r²SCAN+rVV10 its class is unchecked against measurements; in CCSD(T) its class is unchecked against measurements", "CCSD(T)-corrected": -0.21, "RPA+rSE": -0.21, "RPA": -0.14, "r²SCAN+rVV10": -0.19, "rev-vdW-DF2": -0.19, "RPBE-D3": -0.18, "HSE06-D3": -0.27, "ωB97M-V": -0.25}, {"member": "Si₀.₅Ge₀.₅(100)-(2×1), with one H on each dimer atom", "note": "0.8 per nm²; no bond to the surface; in r²SCAN+rVV10 its class is unchecked against measurements; in RPA+rSE its class is unchecked against measurements", "RPA+rSE": -0.24, "RPA": -0.17, "r²SCAN+rVV10": -0.22, "rev-vdW-DF2": -0.21, "RPBE-D3": -0.22, "HSE06-D3": -0.3, "ωB97M-V": -0.27}, {"member": "Ge(100)-(2×1), with one H on each dimer atom", "note": "0.8 per nm²; no bond to the surface; in r²SCAN+rVV10 its class is unchecked against measurements; in RPA+rSE its class is unchecked against measurements", "RPA+rSE": -0.24, "RPA": -0.17, "r²SCAN+rVV10": -0.22, "rev-vdW-DF2": -0.2, "RPBE-D3": -0.22, "HSE06-D3": -0.31, "ωB97M-V": -0.27}], "agreement": {"margin": 0.05, "all methods": {"on_each_member's_sign": {"agree": 4, "disagree": 0}, "on_each_pair's_order": {"agree": 0, "disagree": 0, "too_close_to_tell": 6}}, "RPA against RPA+rSE": {"on_each_member's_sign": {"agree": 4, "disagree": 0}, "on_each_pair's_order": {"agree": 2, "disagree": 0, "too_close_to_tell": 4}, "mean_difference": 0.0625, "mean_absolute_difference_as_percent_of_the_mean_size": 29.8, "mean_absolute_difference_in_changes_between_members_as_percent_of_their_mean_size": null}, "r²SCAN+rVV10 against RPA+rSE": {"on_each_member's_sign": {"agree": 4, "disagree": 0}, "on_each_pair's_order": {"agree": 2, "disagree": 0, "too_close_to_tell": 4}, "mean_difference": 0.0125, "mean_absolute_difference_as_percent_of_the_mean_size": 8.3, "mean_absolute_difference_in_changes_between_members_as_percent_of_their_mean_size": null}, "rev-vdW-DF2 against RPA+rSE": {"on_each_member's_sign": {"agree": 4, "disagree": 0}, "on_each_pair's_order": {"agree": 2, "disagree": 0, "too_close_to_tell": 4}, "mean_difference": 0.025, "mean_absolute_difference_as_percent_of_the_mean_size": 11.9, "mean_absolute_difference_in_changes_between_members_as_percent_of_their_mean_size": null}, "RPBE-D3 against RPA+rSE": {"on_each_member's_sign": {"agree": 4, "disagree": 0}, "on_each_pair's_order": {"agree": 0, "disagree": 0, "too_close_to_tell": 6}, "mean_difference": 0.0125, "mean_absolute_difference_as_percent_of_the_mean_size": 10.7, "mean_absolute_difference_in_changes_between_members_as_percent_of_their_mean_size": null}, "HSE06-D3 against RPA+rSE": {"on_each_member's_sign": {"agree": 4, "disagree": 0}, "on_each_pair's_order": {"agree": 3, "disagree": 0, "too_close_to_tell": 3}, "mean_difference": -0.055, "mean_absolute_difference_as_percent_of_the_mean_size": 26.2, "mean_absolute_difference_in_changes_between_members_as_percent_of_their_mean_size": null}, "ωB97M-V against RPA+rSE": {"on_each_member's_sign": {"agree": 4, "disagree": 0}, "on_each_pair's_order": {"agree": 3, "disagree": 0, "too_close_to_tell": 3}, "mean_difference": -0.0325, "mean_absolute_difference_as_percent_of_the_mean_size": 15.5, "mean_absolute_difference_in_changes_between_members_as_percent_of_their_mean_size": null}, "CCSD(T)-corrected against RPA+rSE": {"on_each_member's_sign": {"agree": 2, "disagree": 0}, "on_each_pair's_order": {"agree": 1, "disagree": 0}, "mean_difference": 0.0, "mean_absolute_difference_as_percent_of_the_mean_size": 0.0, "mean_absolute_difference_in_changes_between_members_as_percent_of_their_mean_size": 0.0}}}]}